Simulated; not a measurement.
{"film": "amorphous In–Zn oxide (In:Zn = 2:1)", "defect": "an oxygen vacancy", "series": "Oxygen vacancies in amorphous In–Zn oxide (In:Zn = 2:1), from site to site", "method": "Plane-wave PAW DFT in our DFT code, at the one k-point (¼, ¼, ¼) and at the film's own fixed lattice. r²SCAN found the structures, with the middle of a smooth cutoff at 330 eV in the searches and then at 540 eV. HSE06, DD-PBE0 and HISS are single points at those structures, at 510 eV. DD-PBE0 has 1/ε∞ = 0.246 of exact exchange, by the film's calculated ε∞, and HISS is a double range-separated hybrid. An even number of electrons was relaxed without spin, and then tested for a lower magnetic state in r²SCAN, but in the hybrids only at saddles with a narrow gap. \"HSE06, relaxed\" is no single point, but has each structure converged again in HSE06. At each charge DFT relaxed starting structures about the site, and for a full shell that stayed there a learned potential proposed more. The lowest form at the site was taken, which needn't be the lowest in the cell. Where hops were searched, it then settled, step by step, into any lower minimum that it reaches with its electrons kept, either over less than 0.2 eV or, if that minimum is no hop away, by a way no higher than its lowest hop. Values are for the settled form unless they say otherwise. A vacancy lies at that O site of the perfect film which is left over when all O are matched to those by the least movement, so it can move while trapped electrons stay on some of the same metals. An ionised one often settles at another site, and its main level then includes that move. Annealing, which wasn't done, would let an ionised one find lower sites and the glass close up further about it, and so raise its levels. A hop moves an O or H by over 1.5 Å to another site, or changes what an H is bonded to. It keeps any trapped electrons at every minimum and saddle on its way, and in r²SCAN has a barrier back of at least 0.15 eV. Its barrier is r²SCAN's highest saddle over the start, with no zero-point energy or correction for images. Where it has several, those within 0.1 eV of that one were tested too, and some lower ones, as where its prefactor is large. Its rate adds the waiting time over any of them that lengthens the wait by a quarter or more in some method. An untested one may still be the slowest. A rate is along that one way, and counts no time in any minimum but the start. A hop's end may fall further. A single hop may be undone, so these aren't the activation energies of diffusion. Climbing-image nudged elastic bands (NEBs) ran towards the likeliest neighbouring minima. A saddle was sought at each hump, and any that converged was relaxed down both sides, until saddles, or NEBs with no hump, joined the two ends, or a few rounds had run. The lowest hops found are given, with each sort of end in turn. Rates are from harmonic transition-state theory with quantum modes and no thermal expansion, times Skodje and Truhlar's tunnelling factor for a parabolic barrier. A prefactor is one saddle's rate divided by exp(−barrier/kT), so it includes the zero-point energy, which the barrier leaves out. Every method's rate has r²SCAN's prefactor, in which any other mode within 15 cm⁻¹ of zero counts as 15. The modes are the whole cell's, at the lower cutoff. Structures and charges are r²SCAN's. In, Ga and Zn count as bonded to O within 2.65, 2.35 and 2.5 Å, and to H within 2.45, 2.2 and 2.25. A bond to O is broken or made if it passes that by 0.15 Å on both sides. Coordinates are in Å from the O, the vacant site, the H or the middle of two H.", "film's_making": "The film is modelled by 8 cubic, periodic and stoichiometric cells of 168 atoms, with no surface and no hydrogen of their own. A learned potential cooled each from a melt, at 30 K/ps from 1,900 to 700 K, at no pressure. Most compositions were cooled more slowly, but those like this one then tend to crystallise. r²SCAN relaxed the cells to zero pressure, though a cube keeps a shear stress of about 1 GPa, and aged them: it put a vacancy (neutral, and +2) or a proton at each O, or a hydride beside each metal atom, relaxed, undid that and relaxed again, and kept any form that was over 0.04 eV lower with no O–O or metal–metal bond. A wider search can still find lower ones. A sputtered or ALD film isn't made so, and its structure may differ.", "known_errors": "At 34 sites r²SCAN's search was repeated with twice the effort and another seed. Of their 50 lowest barriers, 37 stayed within 0.05 eV. The rest moved by a median of 24%, and three several-fold, mostly as the defect began in another form. At the full cutoff and with opposite finite differences, 12 hops' r²SCAN prefactors moved by 0.08 of a decade (root mean square; 20%), but the harmonic approximation itself wasn't tested. Converged again in cells eight times as large, in r²SCAN at the lower cutoff, 61 barriers moved by 0.10 eV (root mean square; 12% of their mean), and most where the defect rearranges the film widely. Nine more had saddles whose filled level lay over r²SCAN's conduction edge or within 0.3 eV of it, and at least four of those ionised. Even with their electrons kept at the defect, the nine fell by 25% on average (17% in HSE06 at those structures), and two by over 75%. At the same structures, 31 r²SCAN barriers differed in VASP by 0.05 eV (root mean square; 6%). Against the RPA at the same structures, 36 barriers of defects with H were on average 12% lower in r²SCAN, and 7 to 8% in HSE06 and DD-PBE0, while HISS's scattered by 12%. For 24 of bare vacancies, the root mean square difference was 5% in HSE06 and DD-PBE0, 10% in r²SCAN and 14% in HISS. ", "lab_check": "We found no measured barrier or rate that is known to be this defect's, so these values are unchecked. Models of films' anneals and transistors' drift that were built on like calculations have missed their tests against measurements.", "cell": {"atoms": "In48 Zn24 O96", "side_Å": 13.08, "film's_density_g/cm³": 6.48}, "site": "cell 8, site 97 (In3), an O that was chosen at random, apart from its cell's others", "charges": [{"charge": "+2", "start": {"vacant_O_site_in_the_perfect_film": {"its_metals_(and_how_many_O_each_has)": "In at 2.04 Å (6 O), In at 2.05 Å (5 O), In at 2.11 Å (5 O)", "Bader_charge_e": -1.3, "electron's_potential_energy_over_the_mean_at_O_eV": 0.37}}, "search": "12 relaxations at neighbouring places, 33 NEBs and 36 saddles", "hops": [{"hop": "the vacancy moves", "saddles_on_the_way": 2, "film's_change": {"furthest_move": "O by 1.97 Å", "move_over_0.5_Å": "7 O, 1 Zn and 3 In", "bonds_broken": "6 In–O and 2 Zn–O", "bonds_made": "2 In–O and 3 Zn–O"}, "saddle": {"its_unstable_mode_moves_most": "In", "moving_O's_metals": "Zn at 1.97 Å (5 O), Zn at 2.06 Å (4 O), In at 2.10 Å (5 O)", "atoms_within_3.5_Å_of_the_moving_O_xyz": "O 0.00 0.00 0.00; Zn 1.58 0.62 -1.00; Zn -0.95 1.75 -0.52; In -0.63 -0.77 1.85; O 2.74 0.23 0.73; O -2.58 -0.44 1.19; In 1.30 -2.60 -0.86; O 0.58 2.73 -1.29; O 2.04 -1.04 -2.07; O -2.29 1.23 -1.86; O 1.44 -0.61 2.86; O -1.64 2.95 0.80", "imaginary_wavenumber_cm⁻¹": 72}, "end": {"metals_about_the_emptied_site": "In2Zn2"}, "end_over_the_start_eV": {"r²SCAN": -0.1, "HSE06": -0.18, "DD-PBE0": -0.18, "HISS": -0.13}, "barrier_eV": {"r²SCAN": 0.49, "HSE06": 0.45, "DD-PBE0": 0.46, "HISS": 0.48}, "barrier's_range_across_methods": {"eV": 0.04, "percent_of_their_mean": 8}, "zero-point_change_eV": -0.01, "rates": {"100 °C": {"prefactor_THz": 3.9, "log10_of_the_rate_per_second": {"r²SCAN": 6.0, "HSE06": 6.5, "DD-PBE0": 6.4, "HISS": 6.1}, "range_in_decades": 0.5}, "250 °C": {"prefactor_THz": 3.8, "log10_of_the_rate_per_second": {"r²SCAN": 7.9, "HSE06": 8.2, "DD-PBE0": 8.2, "HISS": 7.9}, "range_in_decades": 0.4}, "400 °C": {"prefactor_THz": 3.8, "log10_of_the_rate_per_second": {"r²SCAN": 8.9, "HSE06": 9.2, "DD-PBE0": 9.2, "HISS": 9.0}, "range_in_decades": 0.3}}, "notes": ["At the end, relaxing in HSE06 led to another structure, with a move of 1.1 Å, so that has no value."]}, {"hop": "the vacancy moves", "saddles_on_the_way": 2, "film's_change": {"furthest_move": "O by 1.90 Å", "move_over_0.5_Å": "3 O and 1 In", "bonds_broken": "5 In–O", "bonds_made": "3 In–O and 3 Zn–O"}, "saddle": {"its_unstable_mode_moves_most": "O", "moving_O's_metals": "In at 2.05 Å (5 O), In at 2.25 Å (6 O), Zn at 2.29 Å (5 O)", "atoms_within_3.5_Å_of_the_moving_O_xyz": "O 0.00 0.00 0.00; In 0.47 1.99 -0.17; In -0.26 -2.21 -0.33; Zn -2.22 0.51 -0.25; O -2.17 -1.39 -0.89; O -1.50 2.43 -0.80; In -1.08 -0.82 2.69; O -2.40 0.66 1.77; O 1.40 -2.57 0.90; O 2.45 1.82 0.95; O 1.35 -2.22 -1.88; O -0.10 2.59 1.89; In 1.99 -0.22 -2.52; O -1.52 -2.47 1.56", "imaginary_wavenumber_cm⁻¹": 116}, "end": {"metals_about_the_emptied_site": "In4"}, "end_over_the_start_eV": {"r²SCAN": -0.2, "HSE06": -0.21, "DD-PBE0": -0.21, "HISS": -0.12}, "barrier_eV": {"r²SCAN": 0.62, "HSE06": 0.68, "DD-PBE0": 0.68, "HISS": 0.87}, "barrier's_range_across_methods": {"eV": 0.25, "percent_of_their_mean": 35}, "zero-point_change_eV": -0.06, "rates": {"100 °C": {"prefactor_THz": 29.0, "log10_of_the_rate_per_second": {"r²SCAN": 5.1, "HSE06": 4.3, "DD-PBE0": 4.3, "HISS": 1.8}, "range_in_decades": 3.3}, "250 °C": {"prefactor_THz": 24.0, "log10_of_the_rate_per_second": {"r²SCAN": 7.4, "HSE06": 6.9, "DD-PBE0": 6.8, "HISS": 5.0}, "range_in_decades": 2.4}, "400 °C": {"prefactor_THz": 22.0, "log10_of_the_rate_per_second": {"r²SCAN": 8.7, "HSE06": 8.3, "DD-PBE0": 8.3, "HISS": 6.9}, "range_in_decades": 1.9}}}, {"hop": "the vacancy moves", "saddles_on_the_way": 2, "film's_change": {"furthest_move": "O by 2.23 Å", "move_over_0.5_Å": "5 O, 2 Zn and 2 In", "bonds_broken": "6 In–O and 2 Zn–O", "bonds_made": "4 In–O and 3 Zn–O"}, "saddle": {"its_unstable_mode_moves_most": "O", "moving_O's_metals": "In at 2.06 Å (5 O), In at 2.08 Å (5 O), In at 2.64 Å (5 O)", "atoms_within_3.5_Å_of_the_moving_O_xyz": "O 0.00 0.00 0.00; In 1.13 1.40 1.02; In -0.52 -0.13 -2.01; O -1.33 -2.07 -0.89; In -2.33 -1.02 0.68; In 2.42 -1.05 -1.21; O 2.85 0.81 -0.17; In -0.01 -2.99 0.57; O -1.28 -2.21 1.96; O -0.49 2.50 2.01; O -0.31 1.83 -2.76; O -2.53 0.57 2.09; O 1.09 3.19 -0.15; O 0.93 -1.48 -2.98; O 1.85 -2.93 -0.43", "imaginary_wavenumber_cm⁻¹": 144}, "end": {"metals_about_the_emptied_site": "In4"}, "end_over_the_start_eV": {"r²SCAN": 0.24, "HSE06": -0.01, "DD-PBE0": 0.0, "HISS": -0.28}, "barrier_eV": {"r²SCAN": 1.01, "HSE06": 0.9, "DD-PBE0": 0.91, "HISS": 0.85}, "barrier's_range_across_methods": {"eV": 0.16, "percent_of_their_mean": 18}, "zero-point_change_eV": 0.02, "rates": {"100 °C": {"prefactor_THz": 2.1, "log10_of_the_rate_per_second": {"r²SCAN": -1.3, "HSE06": 0.2, "DD-PBE0": 0.1, "HISS": 0.9}, "range_in_decades": 2.2}, "250 °C": {"prefactor_THz": 2.5, "log10_of_the_rate_per_second": {"r²SCAN": 2.7, "HSE06": 3.8, "DD-PBE0": 3.7, "HISS": 4.2}, "range_in_decades": 1.5}, "400 °C": {"prefactor_THz": 2.7, "log10_of_the_rate_per_second": {"r²SCAN": 4.9, "HSE06": 5.7, "DD-PBE0": 5.7, "HISS": 6.1}, "range_in_decades": 1.2}}}], "notes": ["At the start, relaxing in HSE06 led to another structure, with a move of 0.8 Å, so that has no value."]}, {"charge": "0", "start": {"vacant_O_site_in_the_perfect_film": {"its_metals_(and_how_many_O_each_has)": "In at 2.04 Å (6 O), In at 2.05 Å (5 O), In at 2.11 Å (5 O)", "Bader_charge_e": -1.3, "electron's_potential_energy_over_the_mean_at_O_eV": 0.37}, "trapped_electrons": {"of_the_highest_filled_level": "In with 4 O has 21% (and gains 0.62 e), In with 5 O has 15% (and gains 0.44 e)", "closest_of_those_metals": "In–In at 2.88 Å, against 3.88 in the perfect film"}}, "search": "13 relaxations at neighbouring places, 12 NEBs and 12 saddles", "ionising": "It can give electrons to the conduction band. In r²SCAN the lowest such way found has its top 0.71 eV over the start. That is only an upper bound, and has no rate, since the band lies well over its true edge at this k-point.", "hops": "None with a converged saddle and its electrons trapped all the way was found within about 3.5 eV, which doesn't show that there is none."}], "note_on_the_runs": "A run of rough relaxations has up to four, with the time of all and the steps of the longest.", "run_times": ["rough r²SCAN relaxations of a search, in our DFT code, 7 runs (167 atoms): 58 to 731 s each on 4 vCPUs (AMD EPYC).", "rough r²SCAN bands, with their saddles and descents, in our DFT code, 45 runs (167 atoms): 101 to 1,752 s each on 8 vCPUs (AMD EPYC, Intel Xeon).", "r²SCAN saddle search and single point, in our DFT code, 4 runs (167 atoms): 236 to 629 s each on 8 vCPUs (AMD EPYC, Intel Xeon).", "single points in HSE06, DD-PBE0, HISS, with the search for lower states, in our DFT code, 5 runs (167 atoms): 35 to 51 s each on one H200.", "HSE06 saddle search and single point, in our DFT code, 2 runs (167 atoms): 30 to 37 s each on one H200.", "r²SCAN relaxation and single point, in our DFT code, 3 runs (167 atoms): 218 to 329 s each on 8 vCPUs (AMD EPYC, Intel Xeon).", "HSE06 relaxation and single point, in our DFT code, 3 runs (167 atoms): 20 to 28 s each on one H200.", "the whole cell's rough r²SCAN force constants, by finite differences, in our DFT code (167 atoms): 210 s on one H100.", "the whole cell's rough r²SCAN force constants, by finite differences, in our DFT code, 3 runs (167 atoms): 167 to 201 s each on one H200.", "HSE06 saddle search and single point, in our DFT code (167 atoms): 30 s on one H100.", "single points in HSE06, DD-PBE0, HISS, with the search for lower states, in our DFT code (167 atoms): 37 s on one H100."]}